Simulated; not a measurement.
{"series": "Thermal ALD from Mo(CH2CHCH2)Cp(CO)2 and H2", "what_changes": "the film or its face", "about": "These values are gathered from the members' own records, and the series may have further members that aren't given here. A pair of members is compared in the methods that have both. The methods disagree on it if two put it in opposite orders, each by more than any stated margin, and it's otherwise too close to tell if one is within that margin. Signs are counted likewise. A percentage is null where the mean size is within the margin. Agreement between methods doesn't show that they're right.", "quantities": [{"quantity": "the lowest temperature at which one dose of the precursor by itself leaves a C atom a nm² in broken ligands, in K", "methods_and_checks": ["Our own mean-field simulations of thermal ALD on one face of the film, every 25 °C from 50 to 650 °C, with rate constants from plane-wave DFT: rev-vdW-DF2's structures and vibrations, and each functional's single points. Doses are 10 Pa of the precursor for 2 s and 100 Pa of each co-reactant for 10 s. optB88-vdW is close kin to rev-vdW-DF2, and RPBE has no dispersion, which can give a molecule a false barrier to landing. The model has only the film's own surface and buries free carbon only where a quantity says so, so it can miss the decomposition that ends a real window. It assumes that by-products never return, so that an uphill cycle can run, that a dose of Si or B limits itself, and that just one layer of a compound film can react in a cycle, and mixes freely. It also assumes that H and a co-reactant's own species don't crowd the precursor's, though in DFT's layers they do. Many windows rest on that, so a note gives rev-vdW-DF2's value with shared crowding where it differs. Each cycle has its own list of steps, whose choice can change a carbon-bearing precursor's growth hundreds of times, and decide whether there is any. A full layer can jam, since a step's products need their whole size in it, which can give a false lack of growth. Growth can be very sensitive to those sizes: making one residue 7% smaller cut one cycle's a hundredfold, and giving fragments that differ only in H their own sizes, in place of one, moved some onsets by over 200 K, in several functionals alike. Growth counts as the film's where it's near its composition, the precursor doesn't go on depositing with its residues, and no one foreign solid stays favoured, with over one atom a nm² of its foreign elements on the face, through all the doses (in unlimited growth, the precursor's) of the last cycle, or of most of the last ones where they swing. One usually is after some dose, so a real film may be impure. Growth doesn't count as self-limited where a longer dose of the precursor, or of a co-reactant with Al or Zn, was found to raise the deposit steeply, to several layers. All four functionals put every checked deposition from a halide, a carbonyl or RuO4 too far uphill, by about half of its enthalpy's mean size, so a lack of growth, or etching, may be false even where they agree. This model missed our pass mark against published processes (70% of each outcome right, and temperatures within 50 K, better than guessing their median and 75% in order). So did an earlier version, whose cases guided its changes. It ran at its own doses, on flat faces, and is fitted to no case, but wasn't built blind to any. Growth counted, self-limited or not, at any temperature that the paper tried, unless one foreign solid stayed favoured. The figures are rev-vdW-DF2's. Its new cases are too few for a pass. Of 6 processes that grew the metal, it grew it in 3, but all of those are just old cases with one more dose. In 6 that grew an oxide or a nitride, it grew no metal, but nothing else either. For 7 precursors, its temperatures of decomposition were a mean 219 K from the published ones (42% of the absolute temperature; +162 K with its sign), or 120 K (23%; +40 K) if their carbon can become graphite, against 85 K for guessing their median. Many of the published ones are only upper bounds, and one is disputed. On the old cases, which are no test of the changes, it grew the metal in 19 of the 24 that did (RPBE in 4, and rev-vdW-DF2 in 2 if every adsorbate crowds every other), and wrongly in 3 of the 11 that didn't. It was off by 78 K (16%; +58 K) in 18 lowest reported temperatures of growth, against 47 K for guessing, and by 267 K (50%; +255 K) in 8 of decomposition, or 126 K (24%; +37 K) with graphite, against 86 K. Temperatures outside 50 to 650 °C count as those ends, and without graphite 9 of the 15 precursors didn't decompose below 650 °C. Most of the processes that grew the metal burn the ligands of Ru, Rh or Ir, and none confirms the model's growth from a chloride, or of a silicide or an aluminide. The model also missed our pass mark on published processes for Co, Cu, Ni, Pt, W and four nitrides, with no silicide or aluminide among them. They were listed beforehand, but the model was then changed after runs on closely related cycles, and a few weren't calculated. In rev-vdW-DF2 it grew the metal in 13 of 15 that did (7 if every adsorbate crowds every other, and 4 in RPBE), though two of those were only a Cu precursor's own decomposition. The count stayed at 13 until more of nitrogen's steps were added, which made it 14, but that came after these results had been seen, so the gain is no test. It grew the metal in just 2 of 12 more that had been set aside as poorer tests. It grew a conducting nitride in 2 of 10 that did, and only from 450 °C. Of 28 that gave an oxide, another nitride or nothing, it wrongly grew the conductor in 11 (4 with that crowding), and nothing in 14. With O₂ or O₃ as the only co-reactant, all 12 processes of Co, Cu, Ni and W really gave oxides, but it gave the metal in 7. It was off by a mean 122 K (23% of the absolute temperature; +89 K with its sign) in 11 lowest reported temperatures of growth, most of all on the nitrides, against 79 K for guessing their median. In 11 temperatures of decomposition, many only bounds and none on Cu or Ni, it was off by 264 K (51%; +264 K), or 135 K (26%; +84 K) with graphite, against 66 K. Those figures count as 650 °C the 2 that didn't grow below that, and the 7 that didn't decompose (1 with graphite)."], "members": [{"member": "Mo(110)", "note": "Perhaps lower in rev-vdW-DF2, r²SCAN+rVV10, optB88-vdW and RPBE. As the precursor lands, a ligand already lets go of much of its hold on the metal, so its binding includes that, and its first barriers aren't those of the whole molecule. Whether a search finds such a form is partly chance, and can make similar precursors' binding differ by over 2 eV. The precursor's carbon has no sink in the model's main runs, so any that stays shuts the face, and limits the growth by assumption. A lack of deposition by the precursor alone, or a window's upper end, is therefore no sign that it's stable. In the other limit, if its carbon can also become graphite with no barrier, which may be too easy, the precursor alone first goes on depositing at 525 °C in rev-vdW-DF2. Only bare C atoms and chains become graphite, so any other fragments can jam the face, and delay that by over 100 K."}, {"member": "Mo(111)", "note": "Perhaps lower in rev-vdW-DF2, r²SCAN+rVV10, optB88-vdW and RPBE. As the precursor lands, a ligand already lets go of much of its hold on the metal, so its binding includes that, and its first barriers aren't those of the whole molecule. Whether a search finds such a form is partly chance, and can make similar precursors' binding differ by over 2 eV. The precursor's carbon has no sink in the model's main runs, so any that stays shuts the face, and limits the growth by assumption. A lack of deposition by the precursor alone, or a window's upper end, is therefore no sign that it's stable. In the other limit, if its carbon can also become graphite with no barrier, which may be too easy, the precursor alone first goes on depositing at 150 °C in rev-vdW-DF2. Only bare C atoms and chains become graphite, so any other fragments can jam the face, and delay that by over 100 K."}, {"member": "Mo(321)", "note": "Perhaps lower in rev-vdW-DF2, r²SCAN+rVV10, optB88-vdW and RPBE. In the model all sites are alike, and each fragment and top has the best place that was found, so on this face every site can act as the step's edge, and the terraces have no paths of their own. As the precursor lands, a ligand already lets go of much of its hold on the metal, so its binding includes that, and its first barriers aren't those of the whole molecule. Whether a search finds such a form is partly chance, and can make similar precursors' binding differ by over 2 eV. The precursor's carbon has no sink in the model's main runs, so any that stays shuts the face, and limits the growth by assumption. A lack of deposition by the precursor alone, or a window's upper end, is therefore no sign that it's stable. In the other limit, if its carbon can also become graphite with no barrier, which may be too easy, the precursor alone first goes on depositing at 150 °C in rev-vdW-DF2. Only bare C atoms and chains become graphite, so any other fragments can jam the face, and delay that by over 100 K. Near or below the simulated amounts of C*, DFT's layers rebuild the face or react, so their saturation is unsure, and a real face may go on reacting."}]}, {"quantity": "the lowest temperature at which the precursor by itself goes on depositing if its carbon can also become graphite with no barrier, in K", "methods_and_checks": ["Our own mean-field simulations of thermal ALD on one face of the film, every 25 °C from 50 to 650 °C, with rate constants from plane-wave DFT: rev-vdW-DF2's structures and vibrations, and each functional's single points. Doses are 10 Pa of the precursor for 2 s and 100 Pa of each co-reactant for 10 s. optB88-vdW is close kin to rev-vdW-DF2, and RPBE has no dispersion, which can give a molecule a false barrier to landing. The model has only the film's own surface and buries free carbon only where a quantity says so, so it can miss the decomposition that ends a real window. It assumes that by-products never return, so that an uphill cycle can run, that a dose of Si or B limits itself, and that just one layer of a compound film can react in a cycle, and mixes freely. It also assumes that H and a co-reactant's own species don't crowd the precursor's, though in DFT's layers they do. Many windows rest on that, so a note gives rev-vdW-DF2's value with shared crowding where it differs. Each cycle has its own list of steps, whose choice can change a carbon-bearing precursor's growth hundreds of times, and decide whether there is any. A full layer can jam, since a step's products need their whole size in it, which can give a false lack of growth. Growth can be very sensitive to those sizes: making one residue 7% smaller cut one cycle's a hundredfold, and giving fragments that differ only in H their own sizes, in place of one, moved some onsets by over 200 K, in several functionals alike. Growth counts as the film's where it's near its composition, the precursor doesn't go on depositing with its residues, and no one foreign solid stays favoured, with over one atom a nm² of its foreign elements on the face, through all the doses (in unlimited growth, the precursor's) of the last cycle, or of most of the last ones where they swing. One usually is after some dose, so a real film may be impure. Growth doesn't count as self-limited where a longer dose of the precursor, or of a co-reactant with Al or Zn, was found to raise the deposit steeply, to several layers. All four functionals put every checked deposition from a halide, a carbonyl or RuO4 too far uphill, by about half of its enthalpy's mean size, so a lack of growth, or etching, may be false even where they agree. This model missed our pass mark against published processes (70% of each outcome right, and temperatures within 50 K, better than guessing their median and 75% in order). So did an earlier version, whose cases guided its changes. It ran at its own doses, on flat faces, and is fitted to no case, but wasn't built blind to any. Growth counted, self-limited or not, at any temperature that the paper tried, unless one foreign solid stayed favoured. The figures are rev-vdW-DF2's. Its new cases are too few for a pass. Of 6 processes that grew the metal, it grew it in 3, but all of those are just old cases with one more dose. In 6 that grew an oxide or a nitride, it grew no metal, but nothing else either. For 7 precursors, its temperatures of decomposition were a mean 219 K from the published ones (42% of the absolute temperature; +162 K with its sign), or 120 K (23%; +40 K) if their carbon can become graphite, against 85 K for guessing their median. Many of the published ones are only upper bounds, and one is disputed. On the old cases, which are no test of the changes, it grew the metal in 19 of the 24 that did (RPBE in 4, and rev-vdW-DF2 in 2 if every adsorbate crowds every other), and wrongly in 3 of the 11 that didn't. It was off by 78 K (16%; +58 K) in 18 lowest reported temperatures of growth, against 47 K for guessing, and by 267 K (50%; +255 K) in 8 of decomposition, or 126 K (24%; +37 K) with graphite, against 86 K. Temperatures outside 50 to 650 °C count as those ends, and without graphite 9 of the 15 precursors didn't decompose below 650 °C. Most of the processes that grew the metal burn the ligands of Ru, Rh or Ir, and none confirms the model's growth from a chloride, or of a silicide or an aluminide. The model also missed our pass mark on published processes for Co, Cu, Ni, Pt, W and four nitrides, with no silicide or aluminide among them. They were listed beforehand, but the model was then changed after runs on closely related cycles, and a few weren't calculated. In rev-vdW-DF2 it grew the metal in 13 of 15 that did (7 if every adsorbate crowds every other, and 4 in RPBE), though two of those were only a Cu precursor's own decomposition. The count stayed at 13 until more of nitrogen's steps were added, which made it 14, but that came after these results had been seen, so the gain is no test. It grew the metal in just 2 of 12 more that had been set aside as poorer tests. It grew a conducting nitride in 2 of 10 that did, and only from 450 °C. Of 28 that gave an oxide, another nitride or nothing, it wrongly grew the conductor in 11 (4 with that crowding), and nothing in 14. With O₂ or O₃ as the only co-reactant, all 12 processes of Co, Cu, Ni and W really gave oxides, but it gave the metal in 7. It was off by a mean 122 K (23% of the absolute temperature; +89 K with its sign) in 11 lowest reported temperatures of growth, most of all on the nitrides, against 79 K for guessing their median. In 11 temperatures of decomposition, many only bounds and none on Cu or Ni, it was off by 264 K (51%; +264 K), or 135 K (26%; +84 K) with graphite, against 66 K. Those figures count as 650 °C the 2 that didn't grow below that, and the 7 that didn't decompose (1 with graphite)."], "members": [{"member": "Mo(110)", "note": "With shared crowding, 748 K. As the precursor lands, a ligand already lets go of much of its hold on the metal, so its binding includes that, and its first barriers aren't those of the whole molecule. Whether a search finds such a form is partly chance, and can make similar precursors' binding differ by over 2 eV. The precursor's carbon has no sink in the model's main runs, so any that stays shuts the face, and limits the growth by assumption. A lack of deposition by the precursor alone, or a window's upper end, is therefore no sign that it's stable. In the other limit, if its carbon can also become graphite with no barrier, which may be too easy, the precursor alone first goes on depositing at 525 °C in rev-vdW-DF2. Only bare C atoms and chains become graphite, so any other fragments can jam the face, and delay that by over 100 K.", "rev-vdW-DF2": 798.0, "r²SCAN+rVV10": 873.0, "optB88-vdW": 823.0, "RPBE": 598.0}, {"member": "Mo(111)", "note": "No temperature can be given in RPBE. With shared crowding, 448 K. As the precursor lands, a ligand already lets go of much of its hold on the metal, so its binding includes that, and its first barriers aren't those of the whole molecule. Whether a search finds such a form is partly chance, and can make similar precursors' binding differ by over 2 eV. The precursor's carbon has no sink in the model's main runs, so any that stays shuts the face, and limits the growth by assumption. A lack of deposition by the precursor alone, or a window's upper end, is therefore no sign that it's stable. In the other limit, if its carbon can also become graphite with no barrier, which may be too easy, the precursor alone first goes on depositing at 150 °C in rev-vdW-DF2. Only bare C atoms and chains become graphite, so any other fragments can jam the face, and delay that by over 100 K.", "rev-vdW-DF2": 423.0, "r²SCAN+rVV10": 423.0, "optB88-vdW": 423.0}, {"member": "Mo(321)", "note": "In the model all sites are alike, and each fragment and top has the best place that was found, so on this face every site can act as the step's edge, and the terraces have no paths of their own. As the precursor lands, a ligand already lets go of much of its hold on the metal, so its binding includes that, and its first barriers aren't those of the whole molecule. Whether a search finds such a form is partly chance, and can make similar precursors' binding differ by over 2 eV. The precursor's carbon has no sink in the model's main runs, so any that stays shuts the face, and limits the growth by assumption. A lack of deposition by the precursor alone, or a window's upper end, is therefore no sign that it's stable. In the other limit, if its carbon can also become graphite with no barrier, which may be too easy, the precursor alone first goes on depositing at 150 °C in rev-vdW-DF2. Only bare C atoms and chains become graphite, so any other fragments can jam the face, and delay that by over 100 K. Near or below the simulated amounts of C*, DFT's layers rebuild the face or react, so their saturation is unsure, and a real face may go on reacting.", "rev-vdW-DF2": 423.0, "r²SCAN+rVV10": 448.0, "optB88-vdW": 423.0, "RPBE": 523.0}], "agreement": {"margin": 25.0, "all methods but RPBE": {"on_each_member's_sign": {"agree": 3, "disagree": 0}, "on_each_pair's_order": {"agree": 2, "disagree": 0, "too_close_to_tell": 1}}, "all methods": {"on_each_member's_sign": {"agree": 3, "disagree": 0}, "on_each_pair's_order": {"agree": 2, "disagree": 0, "too_close_to_tell": 1}}, "r²SCAN+rVV10 against rev-vdW-DF2": {"on_each_member's_sign": {"agree": 3, "disagree": 0}, "on_each_pair's_order": {"agree": 2, "disagree": 0, "too_close_to_tell": 1}, "mean_difference": 33.3, "mean_absolute_difference_as_percent_of_the_mean_size": 6.1, "mean_absolute_difference_in_changes_between_members_as_percent_of_their_mean_size": 20.0}, "optB88-vdW against rev-vdW-DF2": {"on_each_member's_sign": {"agree": 3, "disagree": 0}, "on_each_pair's_order": {"agree": 2, "disagree": 0, "too_close_to_tell": 1}, "mean_difference": 8.33, "mean_absolute_difference_as_percent_of_the_mean_size": 1.5, "mean_absolute_difference_in_changes_between_members_as_percent_of_their_mean_size": 6.7}, "RPBE against rev-vdW-DF2": {"on_each_member's_sign": {"agree": 2, "disagree": 0}, "on_each_pair's_order": {"agree": 1, "disagree": 0}, "mean_difference": -50.0, "mean_absolute_difference_as_percent_of_the_mean_size": 24.6, "mean_absolute_difference_in_changes_between_members_as_percent_of_their_mean_size": 80.0}}}, {"quantity": "the width of the film's window of self-limited growth up to 400 °C, in K (25 for each temperature in it)", "methods_and_checks": ["Our own mean-field simulations of thermal ALD on one face of the film, every 25 °C from 50 to 650 °C, with rate constants from plane-wave DFT: rev-vdW-DF2's structures and vibrations, and each functional's single points. Doses are 10 Pa of the precursor for 2 s and 100 Pa of each co-reactant for 10 s. optB88-vdW is close kin to rev-vdW-DF2, and RPBE has no dispersion, which can give a molecule a false barrier to landing. The model has only the film's own surface and buries free carbon only where a quantity says so, so it can miss the decomposition that ends a real window. It assumes that by-products never return, so that an uphill cycle can run, that a dose of Si or B limits itself, and that just one layer of a compound film can react in a cycle, and mixes freely. It also assumes that H and a co-reactant's own species don't crowd the precursor's, though in DFT's layers they do. Many windows rest on that, so a note gives rev-vdW-DF2's value with shared crowding where it differs. Each cycle has its own list of steps, whose choice can change a carbon-bearing precursor's growth hundreds of times, and decide whether there is any. A full layer can jam, since a step's products need their whole size in it, which can give a false lack of growth. Growth can be very sensitive to those sizes: making one residue 7% smaller cut one cycle's a hundredfold, and giving fragments that differ only in H their own sizes, in place of one, moved some onsets by over 200 K, in several functionals alike. Growth counts as the film's where it's near its composition, the precursor doesn't go on depositing with its residues, and no one foreign solid stays favoured, with over one atom a nm² of its foreign elements on the face, through all the doses (in unlimited growth, the precursor's) of the last cycle, or of most of the last ones where they swing. One usually is after some dose, so a real film may be impure. Growth doesn't count as self-limited where a longer dose of the precursor, or of a co-reactant with Al or Zn, was found to raise the deposit steeply, to several layers. All four functionals put every checked deposition from a halide, a carbonyl or RuO4 too far uphill, by about half of its enthalpy's mean size, so a lack of growth, or etching, may be false even where they agree. This model missed our pass mark against published processes (70% of each outcome right, and temperatures within 50 K, better than guessing their median and 75% in order). So did an earlier version, whose cases guided its changes. It ran at its own doses, on flat faces, and is fitted to no case, but wasn't built blind to any. Growth counted, self-limited or not, at any temperature that the paper tried, unless one foreign solid stayed favoured. The figures are rev-vdW-DF2's. Its new cases are too few for a pass. Of 6 processes that grew the metal, it grew it in 3, but all of those are just old cases with one more dose. In 6 that grew an oxide or a nitride, it grew no metal, but nothing else either. For 7 precursors, its temperatures of decomposition were a mean 219 K from the published ones (42% of the absolute temperature; +162 K with its sign), or 120 K (23%; +40 K) if their carbon can become graphite, against 85 K for guessing their median. Many of the published ones are only upper bounds, and one is disputed. On the old cases, which are no test of the changes, it grew the metal in 19 of the 24 that did (RPBE in 4, and rev-vdW-DF2 in 2 if every adsorbate crowds every other), and wrongly in 3 of the 11 that didn't. It was off by 78 K (16%; +58 K) in 18 lowest reported temperatures of growth, against 47 K for guessing, and by 267 K (50%; +255 K) in 8 of decomposition, or 126 K (24%; +37 K) with graphite, against 86 K. Temperatures outside 50 to 650 °C count as those ends, and without graphite 9 of the 15 precursors didn't decompose below 650 °C. Most of the processes that grew the metal burn the ligands of Ru, Rh or Ir, and none confirms the model's growth from a chloride, or of a silicide or an aluminide. The model also missed our pass mark on published processes for Co, Cu, Ni, Pt, W and four nitrides, with no silicide or aluminide among them. They were listed beforehand, but the model was then changed after runs on closely related cycles, and a few weren't calculated. In rev-vdW-DF2 it grew the metal in 13 of 15 that did (7 if every adsorbate crowds every other, and 4 in RPBE), though two of those were only a Cu precursor's own decomposition. The count stayed at 13 until more of nitrogen's steps were added, which made it 14, but that came after these results had been seen, so the gain is no test. It grew the metal in just 2 of 12 more that had been set aside as poorer tests. It grew a conducting nitride in 2 of 10 that did, and only from 450 °C. Of 28 that gave an oxide, another nitride or nothing, it wrongly grew the conductor in 11 (4 with that crowding), and nothing in 14. With O₂ or O₃ as the only co-reactant, all 12 processes of Co, Cu, Ni and W really gave oxides, but it gave the metal in 7. It was off by a mean 122 K (23% of the absolute temperature; +89 K with its sign) in 11 lowest reported temperatures of growth, most of all on the nitrides, against 79 K for guessing their median. In 11 temperatures of decomposition, many only bounds and none on Cu or Ni, it was off by 264 K (51%; +264 K), or 135 K (26%; +84 K) with graphite, against 66 K. Those figures count as 650 °C the 2 that didn't grow below that, and the 7 that didn't decompose (1 with graphite)."], "members": [{"member": "Mo(110)", "note": "As the precursor lands, a ligand already lets go of much of its hold on the metal, so its binding includes that, and its first barriers aren't those of the whole molecule. Whether a search finds such a form is partly chance, and can make similar precursors' binding differ by over 2 eV. The precursor's carbon has no sink in the model's main runs, so any that stays shuts the face, and limits the growth by assumption. A lack of deposition by the precursor alone, or a window's upper end, is therefore no sign that it's stable. In the other limit, if its carbon can also become graphite with no barrier, which may be too easy, the precursor alone first goes on depositing at 525 °C in rev-vdW-DF2. Only bare C atoms and chains become graphite, so any other fragments can jam the face, and delay that by over 100 K.", "rev-vdW-DF2": 0.0, "r²SCAN+rVV10": 0.0, "optB88-vdW": 0.0, "RPBE": 0.0}, {"member": "Mo(111)", "note": "As the precursor lands, a ligand already lets go of much of its hold on the metal, so its binding includes that, and its first barriers aren't those of the whole molecule. Whether a search finds such a form is partly chance, and can make similar precursors' binding differ by over 2 eV. The precursor's carbon has no sink in the model's main runs, so any that stays shuts the face, and limits the growth by assumption. A lack of deposition by the precursor alone, or a window's upper end, is therefore no sign that it's stable. In the other limit, if its carbon can also become graphite with no barrier, which may be too easy, the precursor alone first goes on depositing at 150 °C in rev-vdW-DF2. Only bare C atoms and chains become graphite, so any other fragments can jam the face, and delay that by over 100 K.", "rev-vdW-DF2": 0.0, "r²SCAN+rVV10": 0.0, "optB88-vdW": 0.0, "RPBE": 0.0}, {"member": "Mo(321)", "note": "In the model all sites are alike, and each fragment and top has the best place that was found, so on this face every site can act as the step's edge, and the terraces have no paths of their own. As the precursor lands, a ligand already lets go of much of its hold on the metal, so its binding includes that, and its first barriers aren't those of the whole molecule. Whether a search finds such a form is partly chance, and can make similar precursors' binding differ by over 2 eV. The precursor's carbon has no sink in the model's main runs, so any that stays shuts the face, and limits the growth by assumption. A lack of deposition by the precursor alone, or a window's upper end, is therefore no sign that it's stable. In the other limit, if its carbon can also become graphite with no barrier, which may be too easy, the precursor alone first goes on depositing at 150 °C in rev-vdW-DF2. Only bare C atoms and chains become graphite, so any other fragments can jam the face, and delay that by over 100 K. Near or below the simulated amounts of C*, DFT's layers rebuild the face or react, so their saturation is unsure, and a real face may go on reacting.", "rev-vdW-DF2": 0.0, "r²SCAN+rVV10": 0.0, "optB88-vdW": 0.0, "RPBE": 0.0}], "agreement": {"margin": 25.0, "all methods but RPBE": {"on_each_member's_sign": {"agree": 0, "disagree": 0, "too_close_to_tell": 3}, "on_each_pair's_order": {"agree": 0, "disagree": 0, "too_close_to_tell": 3}}, "all methods": {"on_each_member's_sign": {"agree": 0, "disagree": 0, "too_close_to_tell": 3}, "on_each_pair's_order": {"agree": 0, "disagree": 0, "too_close_to_tell": 3}}, "r²SCAN+rVV10 against rev-vdW-DF2": {"on_each_member's_sign": {"agree": 0, "disagree": 0, "too_close_to_tell": 3}, "on_each_pair's_order": {"agree": 0, "disagree": 0, "too_close_to_tell": 3}, "mean_difference": 0.0, "mean_absolute_difference_as_percent_of_the_mean_size": null, "mean_absolute_difference_in_changes_between_members_as_percent_of_their_mean_size": null}, "optB88-vdW against rev-vdW-DF2": {"on_each_member's_sign": {"agree": 0, "disagree": 0, "too_close_to_tell": 3}, "on_each_pair's_order": {"agree": 0, "disagree": 0, "too_close_to_tell": 3}, "mean_difference": 0.0, "mean_absolute_difference_as_percent_of_the_mean_size": null, "mean_absolute_difference_in_changes_between_members_as_percent_of_their_mean_size": null}, "RPBE against rev-vdW-DF2": {"on_each_member's_sign": {"agree": 0, "disagree": 0, "too_close_to_tell": 3}, "on_each_pair's_order": {"agree": 0, "disagree": 0, "too_close_to_tell": 3}, "mean_difference": 0.0, "mean_absolute_difference_as_percent_of_the_mean_size": null, "mean_absolute_difference_in_changes_between_members_as_percent_of_their_mean_size": null}}}]}